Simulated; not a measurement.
{"material": "I4/mmm Ba₂ZrS₄(001) on F-43m CdTe(110)", "family": "junctions of semiconductors and insulators", "design": {"substrate": "CdTe", "film": "Ba2ZrS4", "fit": 1}, "method": "One abrupt interface between two stoichiometric slabs in vacuum, at 0 K, with the film strained to the substrate. Indices are on the axes of each space group's standard setting. Each crystal was relaxed beforehand in r²SCAN+rVV10 in VASP. The learned potential PET-MAD ranked its faces and endings, and with D3 chose the arrangement, and but for magnetic metals and some other magnets set the film's thinning and inner displacements and each slab's far face, which DFT holds as they are. r²SCAN+rVV10 in our DFT code (PAW, 480 eV, dipole correction) relaxed up to 6 Å on each side of the interface, and the same atoms of each slab alone, for up to three pairs of endings. The values are those of the pair with the highest work of separation less the cost of its two cuts, which is the potential's less what the bare slabs gain in DFT. Band edges are those of the unstrained bulk crystals in HSE06, plus any spin–orbit shift from r²SCAN in VASP, lined up by the atoms' potentials in each slab's middle, and followed to the interface along any field there.", "check_against_measurements": {"summary": "The valence offsets were compared with published measurements on 103 pairs, whatever face was measured, and the conduction offsets on 40, many of them derived from measured gaps. They were 0.91 and 0.93 eV off (root mean square). Half of the valence offsets were within 0.38 eV, but 19 missed by over 1 eV, and the worst by 3.9 eV. Sorted afterwards, those with a face that is said to be made neutral by a partly filled plane, or with a warning of a field, did no better than predicting no change, and those with a gap of over 6 eV were about 1.2 eV off. The work and the dipole are unchecked. About a fifth of the library was added after this comparison: most of its magnets, ordered alloys and semimetals, every crystal of over 24 atoms, and those with Pr, Nd or a noble gas.", "properties": {"valence offset": {"bar": "missed, with a mean error in a change of 0.92 eV, against a bar of 0.35 and 1.76 for predicting no change", "least_change_taken_as_resolved": "0.95 eV"}, "conduction offset": {"bar": "missed, with a mean error in a change of 0.70 eV, against a bar of 0.35 and 1.42 for predicting no change", "least_change_taken_as_resolved": "0.95 eV"}}}, "known_limit": "Our DFT code often warns that a k-mesh, which is shifted off Γ, lacks the crystal's symmetry. For 107 bulk crystals with that warning, the HSE06 gaps were within 0.1 eV of VASP's. Its effect on the slabs is untested.", "warnings": ["Nothing tests how far the two crystals would react in time, or whether this interface could be grown. Other faces, endings or oxygen contents can give very different values."], "substrate": {"formula": "CdTe", "space_group": "F-43m", "lattice_lengths_A": [6.527, 6.527, 6.527], "face": "(110)", "cells_in_the_ending": 1, "outer_planes_before_relaxing": "CdTe, CdTe at 2.3 Å", "on_the_relaxed_bare_face": "each element's outermost atom lies at a depth of 0.0 Å for Te and 0.8 Å for Cd", "hse06_gap_eV": 1.29, "r2scan_rvv10_gap_without_spin_orbit_coupling_eV": 1.17, "spin_orbit_coupling_included": true, "bare_ionisation_energy_eV": 5.45, "bare_electron_affinity_eV": 4.16}, "film": {"formula": "Ba2ZrS4", "space_group": "I4/mmm", "lattice_lengths_A": [4.958, 4.958, 15.764], "face": "(001)", "cells_in_the_ending": 1, "outer_planes_before_relaxing": "S, Ba at 0.3 Å, ZrS₂ at 2.6 Å", "on_the_relaxed_bare_face": "each element's outermost atom lies at a depth of 0.0 Å for S, 0.4 Å for Ba and 2.5 Å for Zr", "note": "The lattice lengths are the unstrained crystal's, and the bare levels the strained film's.", "hse06_gap_eV": 1.36, "r2scan_rvv10_gap_without_spin_orbit_coupling_eV": 0.9, "spin_orbit_coupling_included": true, "bare_ionisation_energy_eV": 4.94, "bare_electron_affinity_eV": 3.58}, "fit": "6 cells of Ba₂ZrS₄(001) on 5 of CdTe(110), with [2-10] along [1-11], in 150.6 Å² and 226 atoms; the film is strained by +4.1% and −1.9% in the plane and −0.3% along its normal", "values": {"valence_offset_eV": -0.74, "conduction_offset_eV": -0.67, "work_of_separation_J_per_m2": 0.34, "shortest_distance_across_A": 2.58, "interface_dipole_eV": -1.24, "alignment": "staggered (type II), with the lower conduction edge in Ba₂ZrS₄ and the higher valence edge in CdTe"}, "standard_errors": {}, "definitions": {"valence_offset_eV": "The film's valence edge less the substrate's.", "conduction_offset_eV": "The film's conduction edge less the substrate's.", "work_of_separation_J_per_m2": "The energy to part the interface into two relaxed slabs, with the film still strained.", "shortest_distance_across_A": "The shortest distance between an atom of the substrate and one of the film.", "interface_dipole_eV": "How far joining raises the film's levels against the substrate's, from where a common vacuum level puts them."}, "search": ["the learned potential PET-MAD, with D3's dispersion, relaxed 32 placings, and has a work of separation of 0.35 J/m² for this one", "CdTe ends, before relaxing and in one cell of its face, in CdTe, CdTe at 2.3 Å", "Ba₂ZrS₄ ends, before relaxing and in one cell of its face, in S, Ba at 0.3 Å, ZrS₂ at 2.6 Å"], "other_endings": [], "bonding": "shortest distance across 2.58 Å (S–Cd, the film's atom first); contacts within 1.17 times their covalent radii and 0.7 Å of both atoms' shortest: S–Cd 2.7 per nm² at 2.58–2.76 Å, Ba–Te 4.6 per nm² at 3.30–3.96 Å, Ba–Cd 0.7 per nm² at 3.91 Å", "structure": {"cell_A": [[-9.23, 6.527, 0.0], [-4.615, -13.054, 0.0], [0.0, 0.0, 57.6]], "symbols": "Cd Te Cd Te Cd Te Cd Te Cd Te Cd Te Cd Te Cd Te Cd Te Cd Te Cd Te Cd Te Cd Te Cd Te Cd Te Cd Te Cd Te Cd Te Cd Te Cd Te Cd Te Cd Te Cd Te Cd Te Cd Te Cd Te Cd Te Cd Te Cd Te Cd Te Cd Te Cd Te Cd Te Cd Te Cd Te Cd Te Cd Te Cd Te Cd Te Cd Te Cd Te Cd Te Cd Te Cd Te Cd Te Cd Te Cd Te Cd Te Cd Te Cd Te S Ba Zr S S Ba S S Ba Zr S S Ba S S Ba Zr S S Ba S S Ba Zr S S Ba S S Ba Zr S S Ba S S Ba Zr S S Ba S S Ba Zr S S Ba S S Ba Zr S S Ba S S Ba Zr S S Ba S S Ba Zr S S Ba S S Ba Zr S S Ba S S Ba Zr S S Ba S S Ba Zr S S Ba S S Ba Zr S S Ba S S Ba Zr S S Ba S S Ba Zr S S Ba S S Ba Zr S S Ba S S Ba Zr S S Ba S", "substrate_atoms": 100, "positions_from_the_learned_potential_A": [[-6.93, -2.79, 7.44], [-9.23, -1.49, 6.63], [-9.23, -6.6, 9.05], [-6.93, -4.95, 9.18], [-6.92, -3.26, 11.45], [-9.23, -1.63, 11.45], [-9.23, -0.0, 13.75], [-6.92, -4.9, 13.75], [-6.92, -3.26, 16.06], [-9.23, -1.63, 16.06], [-9.23, -6.53, 18.37], [-6.92, -4.9, 18.37], [-6.92, -3.26, 20.68], [-9.23, -1.63, 20.68], [-9.23, -6.53, 22.98], [-6.92, -4.9, 22.98], [-6.79, -3.14, 25.17], [-9.18, -1.66, 25.26], [-9.0, -5.97, 27.57], [-6.63, -4.51, 27.61], [-6.93, 3.73, 7.44], [-9.23, 5.04, 6.63], [-9.23, -0.07, 9.05], [-6.93, 1.58, 9.18], [-6.92, 3.26, 11.45], [-9.23, 4.9, 11.45], [-9.23, 6.53, 13.75], [-6.92, 1.63, 13.75], [-6.92, 3.26, 16.06], [-9.23, 4.9, 16.06], [-9.23, -0.0, 18.37], [-6.92, 1.63, 18.37], [-6.92, 3.26, 20.68], [-9.23, 4.9, 20.68], [-9.23, -0.0, 22.98], [-6.92, 1.63, 22.98], [-6.99, 3.3, 25.29], [-9.24, 4.98, 25.35], [-9.44, -0.31, 27.68], [-7.3, 1.68, 27.56], [-2.31, -2.79, 7.44], [-4.62, -1.49, 6.63], [-4.62, -6.6, 9.05], [-2.31, -4.95, 9.18], [-2.31, -3.26, 11.45], [-4.62, -1.63, 11.45], [-4.62, -0.0, 13.75], [-2.31, -4.9, 13.75], [-2.31, -3.26, 16.06], [-4.62, -1.63, 16.06], [-4.62, -6.53, 18.37], [-2.31, -4.9, 18.37], [-2.31, -3.26, 20.68], [-4.62, -1.63, 20.68], [-4.62, -6.53, 22.98], [-2.31, -4.9, 22.98], [-2.26, -3.22, 25.31], [-4.54, -1.5, 25.37], [-4.59, -6.05, 26.62], [-2.27, -4.95, 27.55], [-6.93, -9.32, 7.44], [-9.23, -8.01, 6.63], [-4.62, -0.07, 9.05], [-2.31, 1.58, 9.18], [-6.92, -9.79, 11.45], [-9.23, -8.16, 11.45], [-9.23, -6.53, 13.75], [-2.31, 1.63, 13.75], [-6.92, -9.79, 16.06], [-9.23, -8.16, 16.06], [-4.62, -0.0, 18.37], [-2.31, 1.63, 18.37], [-6.92, -9.79, 20.68], [-9.23, -8.16, 20.68], [-4.62, -0.0, 22.98], [-2.31, 1.63, 22.98], [-7.13, -9.91, 25.35], [-9.25, -8.06, 25.5], [-4.84, 0.41, 27.52], [-2.3, 1.56, 27.66], [-11.54, -2.79, 7.44], [-4.62, -8.01, 6.63], [-9.23, 6.46, 9.05], [-11.54, -4.95, 9.18], [-11.54, -3.26, 11.45], [-4.62, -8.16, 11.45], [-4.62, -6.53, 13.75], [-11.54, -4.9, 13.75], [-11.54, -3.26, 16.06], [-4.62, -8.16, 16.06], [0.0, 0.0, 18.37], [-11.54, -4.9, 18.37], [-11.54, -3.26, 20.68], [-4.62, -8.16, 20.68], [0.0, 0.0, 22.98], [-11.54, -4.9, 22.98], [-11.51, -3.15, 25.14], [-4.74, -8.32, 25.15], [-13.62, -6.58, 27.74], [-11.51, -4.77, 27.37], [-5.64, 0.96, 50.97], [-2.17, -0.12, 50.52], [-5.62, 0.97, 48.44], [-3.33, 2.05, 48.41], [-4.49, -1.21, 48.39], [-2.18, -0.12, 46.18], [-7.94, 5.32, 45.83], [-2.18, -0.12, 43.12], [-7.95, 5.32, 42.77], [-2.18, -0.12, 40.55], [-4.48, -1.21, 40.54], [-3.34, 2.06, 40.55], [-5.64, 0.97, 38.33], [-2.18, -0.12, 37.98], [-5.64, 0.97, 35.26], [-2.18, -0.12, 34.91], [-7.97, 5.3, 32.73], [-1.02, -2.35, 32.83], [-4.5, -12.09, 32.74], [-2.19, -0.2, 30.71], [-8.38, 5.41, 30.01], [-7.95, -5.56, 50.97], [-4.48, -6.65, 50.52], [-7.93, -5.56, 48.44], [-5.64, -4.47, 48.41], [-6.8, -7.74, 48.39], [-4.48, -6.65, 46.18], [-10.25, -1.21, 45.83], [-4.49, -6.64, 43.12], [-10.25, -1.21, 42.77], [-4.48, -6.64, 40.55], [-6.79, -7.73, 40.54], [-5.64, -4.47, 40.55], [-7.95, -5.56, 38.33], [-4.48, -6.65, 37.98], [-7.95, -5.56, 35.26], [-4.48, -6.64, 34.91], [-10.17, -1.18, 32.7], [-3.23, -8.78, 32.75], [-2.19, -5.57, 32.56], [-4.35, -6.65, 30.48], [-10.06, -1.27, 30.0], [-10.26, -1.21, 50.97], [-6.78, -2.3, 50.52], [-10.24, -1.21, 48.44], [-7.94, -0.12, 48.41], [-9.1, -3.39, 48.39], [-6.79, -2.29, 46.18], [-3.33, -3.38, 45.83], [-6.79, -2.29, 43.12], [-3.33, -3.38, 42.77], [-6.79, -2.29, 40.55], [-9.1, -3.38, 40.54], [-7.95, -0.12, 40.55], [-10.25, -1.21, 38.33], [-6.79, -2.3, 37.98], [-10.26, -1.2, 35.26], [-6.79, -2.29, 34.91], [-3.4, -3.39, 32.69], [-5.68, -4.55, 32.53], [-4.54, -1.23, 32.98], [-6.65, -2.22, 30.52], [-3.41, -3.04, 30.26], [-3.34, -3.39, 50.97], [-9.09, 2.05, 50.52], [-3.32, -3.38, 48.44], [-1.02, -2.3, 48.41], [-2.18, -5.57, 48.39], [-9.1, 2.06, 46.18], [-5.64, 0.97, 45.83], [-9.1, 2.06, 43.12], [-5.64, 0.97, 42.77], [-9.1, 2.06, 40.55], [-2.18, -5.56, 40.54], [-1.03, -2.3, 40.55], [-3.33, -3.38, 38.33], [-9.1, 2.05, 37.98], [-3.33, -3.38, 35.26], [-9.1, 2.06, 34.91], [-5.59, 0.98, 32.7], [-7.95, 0.01, 32.64], [-6.69, 3.21, 32.31], [-9.34, 2.29, 30.42], [-5.23, 0.58, 30.22], [-7.95, 5.32, 50.97], [-9.09, -8.83, 50.52], [-7.93, 5.32, 48.44], [-10.25, -6.65, 48.41], [-6.8, 3.14, 48.39], [-9.1, -8.82, 46.18], [-5.64, -9.91, 45.83], [-9.1, -8.82, 43.12], [-5.64, -9.91, 42.77], [-9.1, -8.82, 40.55], [-6.79, 3.14, 40.54], [-10.26, -6.65, 40.55], [-7.95, 5.32, 38.33], [-9.1, -8.82, 37.98], [-7.95, 5.32, 35.26], [-9.1, -8.82, 34.91], [-5.56, -9.87, 32.7], [-3.27, 2.07, 32.71], [-6.8, -7.75, 32.79], [-8.65, -9.24, 30.22], [-5.39, -9.61, 30.23], [-5.64, -9.91, 50.97], [-11.4, -4.47, 50.52], [-5.62, -9.91, 48.44], [-3.33, -8.82, 48.41], [-4.49, -12.09, 48.39], [-11.41, -4.47, 46.18], [-7.94, -5.56, 45.83], [-11.41, -4.47, 43.12], [-7.95, -5.56, 42.77], [-11.41, -4.47, 40.55], [-4.48, -12.08, 40.54], [-3.34, -8.82, 40.55], [-5.64, -9.91, 38.33], [-11.41, -4.47, 37.98], [-5.64, -9.91, 35.26], [-11.41, -4.47, 34.91], [-8.03, -5.65, 32.67], [-10.37, -6.6, 32.85], [-8.99, -3.36, 32.6], [-11.43, -4.46, 30.66], [-8.43, -6.11, 30.17]], "relaxed_positions_A": [[-6.93, -2.79, 7.44], [-9.23, -1.49, 6.63], [-9.23, -6.6, 9.05], [-6.93, -4.95, 9.18], [-6.92, -3.26, 11.45], [-9.23, -1.63, 11.45], [-9.23, 0.0, 13.75], [-6.92, -4.9, 13.75], [-6.92, -3.26, 16.06], [-9.23, -1.63, 16.06], [-9.23, -6.53, 18.37], [-6.92, -4.9, 18.37], [-6.92, -3.26, 20.68], [-9.23, -1.63, 20.68], [-9.23, -6.53, 22.98], [-6.92, -4.9, 22.98], [-6.78, -3.16, 25.17], [-9.16, -1.67, 25.25], [-9.02, -5.98, 27.56], [-6.64, -4.51, 27.62], [-6.93, 3.73, 7.44], [-9.23, 5.04, 6.63], [-9.23, -0.07, 9.05], [-6.93, 1.58, 9.18], [-6.92, 3.26, 11.45], [-9.23, 4.9, 11.45], [-9.23, 6.53, 13.75], [-6.92, 1.63, 13.75], [-6.92, 3.26, 16.06], [-9.23, 4.9, 16.06], [-9.23, 0.0, 18.37], [-6.92, 1.63, 18.37], [-6.92, 3.26, 20.68], [-9.23, 4.9, 20.68], [-9.23, 0.0, 22.98], [-6.92, 1.63, 22.98], [-7.0, 3.29, 25.28], [-9.25, 4.97, 25.34], [-9.42, -0.31, 27.67], [-7.28, 1.7, 27.57], [-2.31, -2.79, 7.44], [-4.62, -1.49, 6.63], [-4.62, -6.6, 9.05], [-2.31, -4.95, 9.18], [-2.31, -3.26, 11.45], [-4.62, -1.63, 11.45], [-4.62, 0.0, 13.75], [-2.31, -4.9, 13.75], [-2.31, -3.26, 16.06], [-4.62, -1.63, 16.06], [-4.62, -6.53, 18.37], [-2.31, -4.9, 18.37], [-2.31, -3.26, 20.68], [-4.62, -1.63, 20.68], [-4.62, -6.53, 22.98], [-2.31, -4.9, 22.98], [-2.27, -3.24, 25.31], [-4.54, -1.51, 25.37], [-4.6, -6.03, 26.62], [-2.27, -4.96, 27.55], [-6.93, -9.32, 7.44], [-9.23, -8.01, 6.63], [-4.62, -0.07, 9.05], [-2.31, 1.58, 9.18], [-6.92, -9.79, 11.45], [-9.23, -8.16, 11.45], [-9.23, -6.53, 13.75], [-2.31, 1.63, 13.75], [-6.92, -9.79, 16.06], [-9.23, -8.16, 16.06], [-4.62, 0.0, 18.37], [-2.31, 1.63, 18.37], [-6.92, -9.79, 20.68], [-9.23, -8.16, 20.68], [-4.62, 0.0, 22.98], [-2.31, 1.63, 22.98], [-7.13, -9.91, 25.34], [-9.26, -8.07, 25.5], [-4.83, 0.41, 27.51], [-2.29, 1.57, 27.65], [-11.54, -2.79, 7.44], [-4.62, -8.01, 6.63], [-9.23, 6.46, 9.05], [-11.54, -4.95, 9.18], [-11.54, -3.26, 11.45], [-4.62, -8.16, 11.45], [-4.62, -6.53, 13.75], [-11.54, -4.9, 13.75], [-11.54, -3.26, 16.06], [-4.62, -8.16, 16.06], [0.0, 0.0, 18.37], [-11.54, -4.9, 18.37], [-11.54, -3.26, 20.68], [-4.62, -8.16, 20.68], [0.0, 0.0, 22.98], [-11.54, -4.9, 22.98], [-11.5, -3.14, 25.13], [-4.74, -8.31, 25.16], [-13.6, -6.57, 27.74], [-11.51, -4.75, 27.38], [-5.64, 0.96, 50.99], [-2.17, -0.12, 50.55], [-5.62, 0.97, 48.47], [-3.33, 2.05, 48.44], [-4.49, -1.22, 48.42], [-2.18, -0.12, 46.21], [-7.94, 5.32, 45.86], [-2.18, -0.12, 43.14], [-7.95, 5.32, 42.79], [-2.18, -0.12, 40.57], [-4.48, -1.21, 40.57], [-3.34, 2.05, 40.57], [-5.64, 0.97, 38.35], [-2.18, -0.12, 38.0], [-5.64, 0.97, 35.29], [-2.18, -0.12, 34.94], [-7.97, 5.3, 32.75], [-1.02, -2.35, 32.84], [-4.49, -12.09, 32.76], [-2.18, -0.2, 30.7], [-8.37, 5.42, 30.02], [-7.95, -5.56, 50.99], [-4.48, -6.65, 50.55], [-7.93, -5.56, 48.47], [-5.64, -4.47, 48.44], [-6.8, -7.74, 48.42], [-4.49, -6.65, 46.21], [-10.25, -1.21, 45.86], [-4.49, -6.65, 43.14], [-10.25, -1.21, 42.79], [-4.48, -6.64, 40.57], [-6.79, -7.74, 40.57], [-5.64, -4.47, 40.57], [-7.95, -5.56, 38.35], [-4.48, -6.65, 38.0], [-7.95, -5.56, 35.29], [-4.48, -6.65, 34.94], [-10.17, -1.18, 32.72], [-3.23, -8.79, 32.76], [-2.19, -5.57, 32.6], [-4.35, -6.65, 30.47], [-10.03, -1.26, 30.02], [-10.26, -1.21, 50.99], [-6.78, -2.3, 50.55], [-10.24, -1.21, 48.47], [-7.94, -0.12, 48.44], [-9.1, -3.39, 48.42], [-6.79, -2.3, 46.21], [-3.33, -3.39, 45.86], [-6.79, -2.29, 43.14], [-3.33, -3.38, 42.79], [-6.79, -2.29, 40.57], [-9.1, -3.38, 40.57], [-7.95, -0.12, 40.57], [-10.25, -1.21, 38.35], [-6.79, -2.3, 38.0], [-10.26, -1.21, 35.29], [-6.79, -2.3, 34.94], [-3.41, -3.39, 32.7], [-5.68, -4.55, 32.55], [-4.55, -1.24, 33.01], [-6.66, -2.23, 30.53], [-3.41, -3.04, 30.28], [-3.34, -3.39, 50.99], [-9.09, 2.05, 50.55], [-3.32, -3.38, 48.47], [-1.02, -2.3, 48.44], [-2.18, -5.57, 48.42], [-9.1, 2.05, 46.21], [-5.64, 0.97, 45.86], [-9.1, 2.06, 43.14], [-5.64, 0.97, 42.79], [-9.1, 2.06, 40.57], [-2.18, -5.56, 40.57], [-1.03, -2.3, 40.57], [-3.33, -3.38, 38.35], [-9.1, 2.05, 38.0], [-3.33, -3.38, 35.29], [-9.1, 2.06, 34.94], [-5.59, 0.98, 32.71], [-7.95, 0.01, 32.66], [-6.69, 3.21, 32.33], [-9.34, 2.28, 30.43], [-5.22, 0.56, 30.24], [-7.95, 5.31, 50.99], [-9.09, -8.83, 50.55], [-7.93, 5.32, 48.47], [-10.25, -6.65, 48.44], [-6.8, 3.14, 48.42], [-9.1, -8.82, 46.21], [-5.64, -9.91, 45.86], [-9.1, -8.82, 43.14], [-5.64, -9.91, 42.79], [-9.1, -8.82, 40.57], [-6.79, 3.14, 40.57], [-10.26, -6.65, 40.57], [-7.95, 5.32, 38.35], [-9.1, -8.83, 38.0], [-7.95, 5.32, 35.29], [-9.1, -8.82, 34.94], [-5.57, -9.87, 32.71], [-3.27, 2.06, 32.74], [-6.8, -7.75, 32.79], [-8.66, -9.25, 30.22], [-5.39, -9.62, 30.25], [-5.64, -9.92, 50.99], [-11.4, -4.48, 50.55], [-5.62, -9.91, 48.47], [-3.33, -8.83, 48.44], [-4.49, -12.09, 48.42], [-11.41, -4.47, 46.21], [-7.94, -5.56, 45.86], [-11.41, -4.47, 43.14], [-7.95, -5.56, 42.79], [-11.41, -4.47, 40.57], [-4.48, -12.09, 40.57], [-3.34, -8.82, 40.57], [-5.64, -9.91, 38.35], [-11.41, -4.47, 38.0], [-5.64, -9.91, 35.29], [-11.41, -4.47, 34.94], [-8.03, -5.66, 32.68], [-10.37, -6.6, 32.87], [-8.99, -3.36, 32.63], [-11.42, -4.46, 30.66], [-8.44, -6.1, 30.19]], "largest_force_eV_per_A": 0.046}, "run_times": ["structure search with the learned potential PET-MAD and D3 (226 atoms): 193 s on 16 vCPUs (Intel Xeon).", "r²SCAN+rVV10 potentials and edges of a bulk crystal in our DFT code, 2 runs (2 to 7 atoms): 4 to 7 s each on 16 vCPUs (AMD EPYC).", "HSE06 band edges of a bulk crystal in our DFT code, 2 runs (2 to 7 atoms): 9 to 10 s each on 16 vCPUs (AMD EPYC).", "r²SCAN+rVV10 relaxation of a slab in our DFT code, 3 runs (100 to 226 atoms): 78 to 1,523 s each on 16 vCPUs (AMD EPYC, Intel Xeon).", "r²SCAN+rVV10 single point of a slab in our DFT code, 3 runs (100 to 226 atoms): 83 to 492 s each on 16 vCPUs (AMD EPYC, Intel Xeon)."]}